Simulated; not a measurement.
{"film": "amorphous In–Zn oxide (In:Zn = 1:2)", "defect": "one added O", "series": "Added O atoms in amorphous In–Zn oxide (In:Zn = 1:2), from site to site", "method": "Plane-wave PAW DFT in our DFT code, at the one k-point (¼, ¼, ¼) and at the film's own fixed lattice. r²SCAN found the structures, with the middle of a smooth cutoff at 330 eV in the searches and then at 540 eV. HSE06, DD-PBE0 and HISS are single points at those structures, at 510 eV. DD-PBE0 has 1/ε∞ = 0.249 of exact exchange, by the film's calculated ε∞, and HISS is a double range-separated hybrid. An even number of electrons was relaxed without spin, and then tested for a lower magnetic state in r²SCAN, but in the hybrids only at a peroxide's saddles with a narrow gap. \"HSE06, relaxed\" is no single point, but has each structure converged again in HSE06. At each charge DFT relaxed starting structures about the site. Where a first round of those gave a form of the wanted sort, with an even number of electrons, a learned potential proposed more. The lowest form of that sort was taken, which needn't be the lowest in the cell. Where hops were searched, it then settled, step by step, into any lower minimum that it reaches with its charge kept, either over less than 0.2 eV or, if that minimum is no hop away, by a way no higher than its lowest hop. The film wasn't annealed about it. At −2 the added O is an oxide ion like the rest, and is taken to be the one that is left over when all O are matched to the perfect film's sites by the least movement. At 0 two O are bonded, as a peroxide. The first starts lay within about 3.5 Å of the chosen O, and were followed wherever they relaxed to. The charge −1, which has one hole within 4.2 Å of the added O, was searched from their forms. A single hole counts as trapped if two atoms have at least 0.45 of its spin in r²SCAN, by Hirshfeld's moments. r²SCAN tends to spread a hole, and to distort the film too little about it. It may find none where a hybrid would, and the hybrids' single points may bind one too weakly. That, or a missed form, would make the correlation energy U too low. So a hole was also relaxed in HSE06 directly, with the metals pushed back from one O near the defect, and the spin set there. It began from r²SCAN's lowest minimum, or from the form with no hole, and r²SCAN's starts may include its result. In \"HSE06, relaxed\", levels and comparisons between sites take the lower of the two forms, unless that hole went over 4.2 Å away. Where it's over 0.1 eV the lower, those comparisons leave out the other methods' values that involve this charge, as a film's means always do. They leave out those values in every method where HSE06's hole didn't stay at the defect, and r²SCAN's lies over 0.2 eV above one that spread or went elsewhere. A hop moves the defect by over 1.5 Å, or changes which anions are bonded to each other. It keeps its charge all the way, and in r²SCAN has a barrier back of at least 0.15 eV. Ways on which the charge leaves for a band weren't aimed at, and don't count. An oxide ion often moves by pushing on the next, so any O within 3 Å of it may make that move. But where the spare's own place moves no more than 1.5 Å, it's called a rearrangement, and isn't ranked among the ion's hops. A peroxide's paths were searched without spin, so a lower one on which its two holes part would be missed. A hop's barrier is r²SCAN's highest saddle over the start, with no zero-point energy or correction for images. Where it has several, those within 0.1 eV of that one were tested too, and some lower ones, as where its prefactor is large. So was every saddle at which a peroxide's bond is over 1.6 Å long, or shared with a third O, as the hybrids raise those. Its rate adds the waiting time over any of them that lengthens the wait by a quarter or more in some method. An untested one may still be the slowest. A rate is along that one way, and counts no time in any minimum but the start. A hop's end may fall further. A single hop may be undone, so these aren't the activation energies of diffusion. Climbing-image nudged elastic bands (NEBs) ran towards the likeliest neighbouring minima. A saddle was sought at each hump, and any that converged was relaxed down both sides, until saddles, or NEBs with no hump, joined the two ends, or a few rounds had run. The lowest hops found are given, with each sort of end in turn. Rates are from harmonic transition-state theory with quantum modes and no thermal expansion, times Skodje and Truhlar's tunnelling factor for a parabolic barrier. A prefactor is one saddle's rate divided by exp(−barrier/kT), so it includes the zero-point energy, which the barrier leaves out. Every method's rate has r²SCAN's prefactor, in which any other mode within 15 cm⁻¹ of zero counts as 15. The modes are the whole cell's, at the lower cutoff. Structures and charges are r²SCAN's. A way that was still unjoined after a few rounds of NEBs was dropped, unless those put it under every joined hop, in which case more were run. In, Ga and Zn count as bonded to O, F or N within 2.65, 2.35 and 2.5 Å, and to Cl within 0.35 more. Two anions are bonded within 2.1 Å, or 2.3 with Cl. A metal's count of O leaves out an added O₂. Its bond to O is broken or made if it passes that length by 0.15 Å on both sides.", "film's_making": "The film is modelled by 7 cubic, periodic and stoichiometric cells of 156 atoms, with no surface and no hydrogen of their own. A learned potential cooled each from a melt, at 10 K/ps from 1,900 to 700 K, at no pressure. 1 more of this film's cells was dropped for beginning to crystallise. r²SCAN relaxed the cells to zero pressure, though a cube keeps a shear stress of about 1 GPa, and aged them: it put a vacancy (neutral, and +2) or a proton at each O, or a hydride beside each metal atom, relaxed, undid that and relaxed again, and kept any form that was over 0.04 eV lower with no O–O or metal–metal bond. A wider search can still find lower ones. A sputtered or ALD film isn't made so, and its structure may differ.", "known_errors": "At 14 sites of seven such defects in two compositions, r²SCAN's search was repeated with about twice the starts and paths. Two, of F and Cl in an O's place, found lower starts and hadn't ended. Of the others' 14 lowest barriers, eight stayed within 0.05 eV, and six fell, by 3 to 23%, so a lower hop is often missed. Converged again in cells four times as large, in r²SCAN at the lower cutoff, 13 barriers moved by 0.06 eV (root mean square; 4% of their mean), and one of them by about 20%. Another, which moves 26 atoms, didn't converge there. At the same structures, 94 r²SCAN barriers, none of them O₂'s, differed in VASP by 0.05 eV (root mean square; 4% of their mean), and the oxide ion's by 9%. Against the RPA at the same structures, 131 barriers of F, Cl, N₂ and the oxide ion differed by 8% in r²SCAN, 4% in HSE06, 5% in DD-PBE0 and 14% in HISS (root mean squares, over their mean of 1.3 eV). But 31 of a peroxide were on average 5% under the RPA's in r²SCAN, and 28% over it in HSE06, 33% in DD-PBE0 and 55% in HISS. These defects' prefactors weren't tested, and nor was the harmonic approximation.", "lab_check": "We know of no measured barrier or rate that is surely this defect's, so these values are unchecked.", "cell": {"atoms": "In24 Zn48 O84", "side_Å": 12.48, "film's_density_g/cm³": 6.17}, "site": "cell 5, site 111, an O that was chosen at random, apart from its cell's others", "charges": [{"charge": "−2", "start": {"it_is": "an oxide ion", "its_anions": [{"atom": "O", "its_metals_(and_how_many_O_each_has)": "Zn at 1.93 Å (4 O), Zn at 2.01 Å (4 O), Zn at 2.05 Å (4 O), In at 2.09 Å (6 O)", "Bader_charge_e": -1.29}]}, "other_charges'_lowest_forms,_with_electrons_at_the_conduction_edge": {"0": {"away_Å": 3.0, "over_this_start,_with_that_move_but_no_barrier_eV": {"r²SCAN": 1.25, "HSE06": 1.57, "DD-PBE0": 2.17, "HISS": 2.5, "HSE06, relaxed": 1.66}}, "−1": {"away_Å": 2.8, "over_this_start,_with_that_move_but_no_barrier_eV": {"HSE06, relaxed": 1.23}}}, "search": "43 relaxations at neighbouring places, 30 NEBs and 27 saddles, some of which may be the same", "hops": [{"hop": "the spare oxide ion moves on", "the_spare's_place_moves,_whichever_O_takes_it,_by_Å": 5.45, "saddles_on_the_way": 1, "film's_change": {"furthest_move": "O by 1.61 Å", "move_over_0.5_Å": "4 O and 2 Zn", "bonds_broken": "2 In–O and 3 Zn–O", "bonds_made": "1 In–O and 1 Zn–O"}, "saddle": {"its_unstable_mode_moves_most": "O", "moving_O's_metals": "Zn at 1.88 Å (4 O), Zn at 1.91 Å (4 O), Zn at 2.00 Å (5 O)", "atoms_within_3.5_Å_of_the_moving_O_xyz": "O 0.00 0.00 0.00; Zn -0.84 1.67 -0.23; Zn -0.99 -1.58 -0.41; Zn 1.49 -0.40 1.27; O 0.11 2.34 1.47; O 2.72 -0.77 -0.27; In 2.18 0.16 -1.99; O -1.78 -2.04 1.40; O 0.21 -2.80 -1.31; In -1.95 -0.26 2.40; O 0.04 -0.01 3.12; Zn 1.93 -2.53 -0.31; O -2.44 -1.25 -1.65; O -0.09 -0.13 -3.25; O 0.09 3.09 -1.28; O 1.53 -2.44 1.71", "imaginary_wavenumber_cm⁻¹": 109}, "end": {"it_is": "an oxide ion", "its_anions": [{"atom": "O", "its_metals_(and_how_many_O_each_has)": "Zn at 1.96 Å (4 O), Zn at 1.97 Å (4 O), In at 2.11 Å (5 O)", "Bader_charge_e": -1.27}]}, "end_over_the_start_eV": {"r²SCAN": 0.07, "HSE06": 0.1, "DD-PBE0": 0.1, "HISS": 0.13, "HSE06, relaxed": 0.11}, "barrier_eV": {"r²SCAN": 0.46, "HSE06": 0.53, "DD-PBE0": 0.53, "HISS": 0.6, "HSE06, relaxed": 0.52}, "barrier's_range_across_methods": {"eV": 0.14, "percent_of_their_mean": 26}, "repeats": [{"method": "Exact exchange with RPA correlation in our DFT code, on r²SCAN's orbitals, with a screening cutoff of 200 eV and at the same k-point and structures. The program warns of so coarse a mesh, but in one InGaZnO₄ cell a 2×2×2 one moved a level and two barriers of vacancies or H by under 0.01 eV (about 1% of a barrier).", "barrier_eV": 0.57}], "zero-point_change_eV": -0.03, "rates": {"100 °C": {"prefactor_THz": 120.0, "log10_of_the_rate_per_second": {"r²SCAN": 7.8, "HSE06": 6.9, "DD-PBE0": 7.0, "HISS": 6.0, "HSE06, relaxed": 7.1}, "range_in_decades": 1.8}, "250 °C": {"prefactor_THz": 110.0, "log10_of_the_rate_per_second": {"r²SCAN": 9.6, "HSE06": 8.9, "DD-PBE0": 9.0, "HISS": 8.3, "HSE06, relaxed": 9.1}, "range_in_decades": 1.3}, "400 °C": {"prefactor_THz": 110.0, "log10_of_the_rate_per_second": {"r²SCAN": 10.6, "HSE06": 10.1, "DD-PBE0": 10.1, "HISS": 9.5, "HSE06, relaxed": 10.2}, "range_in_decades": 1.0}}}, {"hop": "the spare oxide ion moves on", "the_spare's_place_moves,_whichever_O_takes_it,_by_Å": 5.91, "saddles_on_the_way": 4, "film's_change": {"furthest_move": "O by 1.86 Å", "move_over_0.5_Å": "8 O, 4 Zn and 2 In", "bonds_broken": "2 In–O and 7 Zn–O", "bonds_made": "2 In–O and 6 Zn–O"}, "saddle": {"its_unstable_mode_moves_most": "O", "moving_O's_metals": "Zn at 1.91 Å (4 O), Zn at 1.91 Å (4 O), Zn at 1.95 Å (4 O)", "atoms_within_3.5_Å_of_the_moving_O_xyz": "O 0.00 0.00 0.00; Zn -0.65 1.77 -0.34; Zn -0.93 -1.61 -0.45; Zn 1.74 0.07 0.89; O 0.35 2.30 1.39; In -1.74 -0.11 2.29; O -1.60 -1.97 1.40; O 2.52 1.36 -0.55; O 1.74 -2.06 1.54; O 0.36 -2.79 -1.32; O -2.32 -1.24 -1.77; In 1.98 0.69 -2.40; Zn 1.95 -2.60 -0.30; O 0.09 0.25 3.27; O 0.03 0.02 -3.30; O 0.34 3.11 -1.45; Zn 0.02 -2.88 1.98", "imaginary_wavenumber_cm⁻¹": 102}, "end": {"it_is": "an oxide ion", "its_anions": [{"atom": "O", "its_metals_(and_how_many_O_each_has)": "Zn at 2.05 Å (5 O), Zn at 2.05 Å (5 O), In at 2.08 Å (5 O), Zn at 2.08 Å (4 O)", "Bader_charge_e": -1.28}]}, "end_over_the_start_eV": {"r²SCAN": 0.35, "HSE06": 0.45, "DD-PBE0": 0.45, "HISS": 0.52, "HSE06, relaxed": 0.46}, "barrier_eV": {"r²SCAN": 0.56, "HSE06": 0.68, "DD-PBE0": 0.67, "HISS": 0.78, "HSE06, relaxed": 0.69}, "barrier's_range_across_methods": {"eV": 0.22, "percent_of_their_mean": 33}, "zero-point_change_eV": -0.06, "other_saddles_that_slow_it": [{"over_r²SCAN's_highest_eV": {"r²SCAN": -0.05, "HSE06": -0.07, "DD-PBE0": -0.07, "HISS": -0.09}, "imaginary_wavenumber_cm⁻¹": 178, "zero-point_change_eV": -0.06, "prefactor_THz": {"100 °C": 110.0, "250 °C": 92.0, "400 °C": 85.0}}], "rates": {"100 °C": {"prefactor_THz": 950.0, "log10_of_the_rate_per_second": {"r²SCAN": 7.0, "HSE06": 5.5, "DD-PBE0": 5.6, "HISS": 4.2, "HSE06, relaxed": 5.3}, "range_in_decades": 2.8}, "250 °C": {"prefactor_THz": 830.0, "log10_of_the_rate_per_second": {"r²SCAN": 8.9, "HSE06": 7.9, "DD-PBE0": 8.0, "HISS": 7.0, "HSE06, relaxed": 7.8}, "range_in_decades": 1.9}, "400 °C": {"prefactor_THz": 780.0, "log10_of_the_rate_per_second": {"r²SCAN": 10.0, "HSE06": 9.2, "DD-PBE0": 9.3, "HISS": 8.6, "HSE06, relaxed": 9.1}, "range_in_decades": 1.5}}, "notes": ["Its rates count the other saddle given too, while the barrier and the prefactor beside them are those of r²SCAN's highest alone. A height over it is from single points at both saddles, as the search left them, with spin tested only at a narrow gap. Relaxed HSE06 takes HSE06's.", "Much of the cell rearranges on the way, so its barrier and prefactor may depend strongly on the cell's size."]}], "barriers_of_the_other_hops_that_were_found,_in_r²SCAN_at_the_lower_cutoff_eV": [0.69], "notes": ["While its hops were searched, it settled 0.15 eV under the first search's lowest form, in r²SCAN, and they start from there."]}, {"charge": "0", "start": {"it_is": "a peroxide ion", "bonds": ["O–O at 1.479 Å"], "its_anions": [{"atom": "O", "its_metals_(and_how_many_O_each_has)": "Zn at 1.93 Å (4 O), In at 2.23 Å (6 O)", "Bader_charge_e": -0.68}, {"atom": "O", "its_metals_(and_how_many_O_each_has)": "In at 2.17 Å (6 O), In at 2.24 Å (5 O), Zn at 2.29 Å (4 O)", "Bader_charge_e": -0.73}]}, "other_charges'_lowest_forms,_with_electrons_at_the_conduction_edge": {"−1": {"away_Å": 3.4, "over_this_start,_with_that_move_but_no_barrier_eV": {"HSE06, relaxed": -0.43}}, "−2": {"away_Å": 3.0, "over_this_start,_with_that_move_but_no_barrier_eV": {"r²SCAN": -1.25, "HSE06": -1.57, "DD-PBE0": -2.17, "HISS": -2.5, "HSE06, relaxed": -1.66}}}, "search": "36 relaxations at neighbouring places, 26 NEBs and 33 saddles, some of which may be the same", "hops": [{"hop": "the O–O bond passes to another pair of O", "saddles_on_the_way": 1, "film's_change": {"furthest_move": "O by 1.68 Å", "move_over_0.5_Å": "4 O and 1 Zn", "bonds_broken": "2 In–O and 4 Zn–O", "bonds_made": "4 Zn–O"}, "saddle": {"its_unstable_mode_moves_most": "O", "bonds": ["O–O at 1.868 Å", "O–O at 1.947 Å"], "its_anions": [{"atom": "O", "its_metals_(and_how_many_O_each_has)": "In at 2.11 Å (5 O), Zn at 2.20 Å (5 O)", "Bader_charge_e": -0.65}, {"atom": "O", "its_metals_(and_how_many_O_each_has)": "Zn at 1.99 Å (4 O), Zn at 1.99 Å (4 O), In at 2.13 Å (5 O)", "Bader_charge_e": -1.01}, {"atom": "O", "its_metals_(and_how_many_O_each_has)": "Zn at 1.96 Å (5 O), In at 2.10 Å (6 O), In at 2.15 Å (5 O)", "Bader_charge_e": -1.04}], "moving_O's_metals": "In at 2.11 Å (5 O), Zn at 2.20 Å (5 O)", "atoms_within_3.5_Å_of_the_moving_O_xyz": "O 0.00 0.00 0.00; O -1.83 -0.24 0.31; O 1.74 -0.22 -0.85; In 0.27 -1.10 1.79; Zn 1.37 1.66 -0.45; Zn -1.52 -2.02 -0.53; O -0.93 -1.54 -2.32; O -0.07 -2.90 0.64; Zn -2.58 1.47 -0.37; In 1.27 -1.19 -2.66; O 2.31 -1.69 1.46; O -1.68 1.92 -2.01; Zn -1.33 0.27 -3.05; O 2.78 1.59 1.00", "imaginary_wavenumber_cm⁻¹": 327}, "end": {"it_is": "a peroxide ion", "bonds": ["O–O at 1.487 Å"], "its_anions": [{"atom": "O", "its_metals_(and_how_many_O_each_has)": "Zn at 2.05 Å (4 O), In at 2.11 Å (5 O)", "Bader_charge_e": -0.67}, {"atom": "O", "its_metals_(and_how_many_O_each_has)": "Zn at 2.08 Å (4 O), Zn at 2.13 Å (4 O), In at 2.23 Å (5 O)", "Bader_charge_e": -0.73}]}, "end_over_the_start_eV": {"r²SCAN": 0.38, "HSE06": 0.36, "DD-PBE0": 0.36, "HISS": 0.34, "HSE06, relaxed": 0.36}, "barrier_eV": {"r²SCAN": 1.06, "HSE06": 1.37, "DD-PBE0": 1.39, "HISS": 1.61, "HSE06, relaxed": 1.37}, "barrier's_range_across_methods": {"eV": 0.55, "percent_of_their_mean": 40}, "repeats": [{"method": "Exact exchange with RPA correlation in our DFT code, on r²SCAN's orbitals, with a screening cutoff of 200 eV and at the same k-point and structures. The program warns of so coarse a mesh, but in one InGaZnO₄ cell a 2×2×2 one moved a level and two barriers of vacancies or H by under 0.01 eV (about 1% of a barrier).", "barrier_eV": 1.1}], "zero-point_change_eV": -0.01, "rates": {"100 °C": {"prefactor_THz": 17.0, "log10_of_the_rate_per_second": {"r²SCAN": -1.1, "HSE06": -5.3, "DD-PBE0": -5.5, "HISS": -8.5, "HSE06, relaxed": -5.3}, "range_in_decades": 7.4}, "250 °C": {"prefactor_THz": 16.0, "log10_of_the_rate_per_second": {"r²SCAN": 3.0, "HSE06": 0.0, "DD-PBE0": -0.2, "HISS": -2.3, "HSE06, relaxed": 0.0}, "range_in_decades": 5.3}, "400 °C": {"prefactor_THz": 16.0, "log10_of_the_rate_per_second": {"r²SCAN": 5.3, "HSE06": 2.9, "DD-PBE0": 2.8, "HISS": 1.2, "HSE06, relaxed": 2.9}, "range_in_decades": 4.1}}}], "barriers_of_the_other_hops_that_were_found,_in_r²SCAN_at_the_lower_cutoff_eV": [1.42, 1.5, 1.66, 1.71], "notes": ["r²SCAN's search also met a minimum 0.21 eV under the start, with the defect 3.2 Å away and 5 of the atoms moved by over 0.5 Å.", "In r²SCAN, HSE06, DD-PBE0, HISS and relaxed HSE06, another charge's lowest form lies under the top of every hop that was found, so it may sooner change its charge in a film that has free electrons. Doing so in place may take more."]}], "note_on_the_runs": "A run of rough relaxations has up to four, with the time of all and the steps of the longest.", "run_times": ["rough r²SCAN relaxations of a search, in our DFT code, 21 runs (157 atoms): 240 to 1,348 s each on 4 vCPUs (AMD EPYC, AMD EPYC 9755, Intel Xeon).", "rough r²SCAN bands, with their saddles and descents, in our DFT code, 56 runs (157 atoms): 160 to 7,073 s each on 4 vCPUs (AMD EPYC, AMD EPYC 9755, Intel Xeon).", "r²SCAN saddle search and single point, in our DFT code, 3 runs (157 atoms): 180 to 867 s each on 8 vCPUs (AMD EPYC, Intel Xeon).", "single points in HSE06, DD-PBE0, HISS, with the search for lower states, in our DFT code, 4 runs (157 atoms): 917 to 1,775 s each on 16 vCPUs (AMD EPYC 9755, Intel Xeon 6975P-C, Intel Xeon Platinum 8259CL).", "HSE06 saddle search and single point, in our DFT code, 2 runs (157 atoms): 908 to 1,097 s each on 16 vCPUs (AMD EPYC 9755, Intel Xeon 6975P-C).", "r²SCAN relaxation and single point, in our DFT code, 3 runs (157 atoms): 119 to 193 s each on 8 vCPUs (AMD EPYC).", "HSE06 relaxation and single point, in our DFT code (157 atoms): 1,192 s on 16 vCPUs (Intel Xeon).", "the whole cell's rough r²SCAN force constants, by finite differences, in our DFT code, 8 runs (157 atoms): 146 to 193 s each on one H100.", "single points in HSE06, DD-PBE0, HISS, with the search for lower states, in our DFT code, 2 runs (157 atoms): 35 to 36 s each on one H100.", "HSE06 relaxation and single point, in our DFT code, 2 runs (157 atoms): 21 to 30 s each on one H100.", "single point with r²SCAN, then the RPA, in our DFT code, 4 runs (157 atoms): 74 to 75 s each on one H100.", "HSE06 saddle search and single point, in our DFT code (157 atoms): 26 s on one H100.", "single points in r²SCAN, HSE06, DD-PBE0, HISS, with the search for lower states, in our DFT code, 4 runs (157 atoms): 40 to 60 s each on one H100."]}